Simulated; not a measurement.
{"formula": "Fr2NaMnH6", "space_group": "P-3m1", "property": "orbital make-up of the electronic states", "method": {"name": "r²SCAN, with Löwdin's projections of the states", "program": "our DFT code", "known_error": "In our tests on 61 crystals, our DFT code and VASP agreed within 0.05 eV on a centre and 1 point on a share nine times in ten, but another choice of orbitals often changes a share by 10 to 60% of itself, and typically moves a centre by 0.1 eV, or by 0.3 for an early metal's d and 0.7 for a metal's p."}, "notes": ["Our DFT code projects the states on free atoms' orbitals, made orthogonal by Löwdin's method, and our own script averages over energy, so counts and shares are approximate.", "A shell's centre is the mean energy of the middle 80% of its filled states, over all its element's atoms, and its marks are the means around their 10% and 90% points. Its count includes its share of the bonds, so a formally empty shell has one too.", "Energies are from the valence-band top, and states are counted down to −12 eV. A shell may have gaps between its marks, so its centre is a mean and needn't be a level. Weight in a distant band can pull a mark far out, and the centre too.", "The shares of the highest filled and the lowest empty state are means over any states that are degenerate with them. Those within 0.3 eV can differ, since a flatter band nearby can outweigh that state.", "The rest of the states lies in shells that aren't named, such as most elements' outer s, or in no orbital, as between the atoms. Most metals' empty p shells aren't projected on, so their neighbours' counts and shares take in part of that weight.", "The values leave out spin–orbit coupling.", "The remaining notes are on the crystal's structure and ground state.", "Nearly all the compounds of Fr from which the hull is built are copies of like elements' compounds, so a missing competing phase is likelier than usual.", "r²SCAN can choose the wrong magnetic order, or give one to a crystal that really has none."], "caution": "The crystal's structure or ground state is in some doubt; see the notes after the results.", "values": {"filled_shells": {"Mn 3d": {"electrons_per_atom": 5.7, "centre_eV": -2.51, "lower_mark_eV": -4.1, "upper_mark_eV": -0.2}, "H 1s": {"electrons_per_atom": 1.4, "centre_eV": -3.71, "lower_mark_eV": -6.1, "upper_mark_eV": -3.1}}, "shares_within_0.3_eV_of_the_valence_band_top_percent": {"Mn 3d": 92, "H 1s": 1, "the rest": 7}, "shares_within_0.3_eV_of_the_conduction_band_bottom_percent": {"Mn 3d": 69, "H 1s": 6, "the rest": 25}, "shares_of_the_highest_filled_state_percent": {"Mn 3d": 93, "the rest": 6}, "shares_of_the_lowest_empty_state_percent": {"Mn 3d": 58, "H 1s": 5, "the rest": 36}}, "structure": {"cell": {"a": 6.37, "c": 5.555}, "sites": [["Fr", "2d", "1/3", "2/3", 0.2764], ["Na", "1a", 0, 0, 0], ["Mn", "1b", 0, 0, 0.5], ["H", "6i", 0.125, 0.875, 0.6726]], "relaxed_in": "r²SCAN", "starting_structure": "a guess, made by putting other elements into another crystal's structure, with its cell estimated from like compounds, by learned potentials and a fit to DFT's volumes"}, "ground_state": {"method": "r²SCAN", "program": "our DFT code", "energy_above_hull_meV_per_atom": 4, "magnetic_order": "antiferromagnetic"}, "notes_on_the_results": {"notes": ["The remaining notes are on the crystal's structure and ground state.", "Without a U, the gap in r²SCAN of a compound with moments on an open d shell can be several times too narrow."]}, "run_times": {"this_property": ["Our DFT code, r²SCAN single point with density of states (20 atoms, 108 k-points, 500-point k-mesh for the density of states, spin-polarised): 37 s on 16 vCPUs (Intel Xeon)."]}}